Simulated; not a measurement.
{"material": "P6₃/mmc Ti(10-11) on Imma Zn₂SnO₄(101) [spinel (111)]", "family": "metals on semiconductors and insulators", "design": {"substrate": "Zn2SnO4", "film": "Ti", "fit": 1}, "method": "One abrupt interface between two stoichiometric slabs in vacuum, at 0 K, with the film strained to the substrate. Indices are on the axes of each space group's standard setting. Each crystal was relaxed beforehand in r²SCAN+rVV10 in VASP. The learned potential PET-MAD ranked its faces and endings, and with D3 chose the arrangement, and but for magnetic metals and some other magnets set the film's thinning and inner displacements and each slab's far face, which DFT holds as they are. r²SCAN+rVV10 in our DFT code (PAW, 480 eV, dipole correction) relaxed up to 6 Å on each side of the interface, and the same atoms of each slab alone, for up to three pairs of endings. The values are those of the pair with the highest work of separation less the cost of its two cuts, which is the potential's less what the bare slabs gain in DFT. Band edges are those of the unstrained bulk crystals in HSE06, plus any spin–orbit shift from r²SCAN in VASP, lined up by the atoms' potentials in each slab's middle, and followed to the interface along any field there.", "check_against_measurements": {"summary": "The barriers were compared with published measurements on 249 pairs, whatever face was measured and with a pair's two barriers related by its measured gap, and were 0.45 eV off for electrons and 0.53 for holes (root mean square), with the largest misses on wide gaps. Their differences between two substrates under one metal beat predicting none, though for electrons only narrowly without the gaps of over 5 eV, but those between two metals on one substrate didn't: they were 0.44 eV off against 0.38, though 70% of those measured at 0.2 eV or more had the right sign. The works were compared with those of 62 pairs, mostly from liquid drops on ceramics or glass and then raised by 28% (the median by which the solid metals' calculated surface energies exceed their liquids' measured surface tensions), and were 0.76 J/m² too high on average, most of all on nitrides, SiC and diamond, and their differences were worse than predicting none (1.04 against 0.54 J/m²). The dipole is unchecked. Where two metals' barriers were calculated to differ by 0.65 eV or more, the measured difference was typically a third of that, so a ranking of metals is the calculation's, and may not hold in real contacts. The 25 electron barriers that were calculated at 0.6 eV or less, with 1.5 eV or more for holes, were 0.5 eV too low on average. About a fifth of the library was added after this comparison: most of its magnets, ordered alloys and semimetals, every crystal of over 24 atoms, and those with Pr, Nd or a noble gas. Eleven electron barriers with those metals, seven of them Cr's, were then 0.77 eV off, or 0.43 without Cr on BN, which was 2.2 eV too low. Three more were stopped unfinished.", "properties": {"electron barrier": {"bar": "missed, with an error in a change of substrate of 0.63 eV, against a bar of 0.40 and 1.31 for predicting no change", "least_change_taken_as_resolved": "0.65 eV"}, "hole barrier": {"bar": "missed, with an error in a change of substrate of 0.80 eV, against a bar of 0.40 and 1.71 for predicting no change", "least_change_taken_as_resolved": "0.8 eV"}}, "failed": {"a barrier's change between two metals on one substrate": "an error of 0.44 eV, against a bar of 0.40 and 0.38 for predicting no change", "work of separation": "an error in a change of 1.04 J/m², against a bar of 0.45 and 0.54 for predicting no change"}}, "known_limit": "Against measurements of liquid metals on crystals with a gap, this method's works of separation did worse than predicting no change. They are those of ideal, clean faces, and can be many times the measured ones, above all on diamond, SiC and nitrides. Our DFT code often warns that a k-mesh, which is shifted off Γ, lacks the crystal's symmetry. For 107 bulk crystals with that warning, the HSE06 gaps were within 0.1 eV of VASP's. Its effect on the slabs is untested.", "warnings": ["Zn₂SnO₄ is a small ordered cell, which stands for a crystal whose mixed atoms are usually disordered. Its gap and band edges may differ from a random one's by a few tenths of an eV.", "Nothing tests how far the two crystals would react in time, or whether this interface could be grown. Other faces, endings or oxygen contents can give very different values."], "caution": "Some of these results are doubtful; see the notes after them.", "substrate": {"formula": "Zn2SnO4", "space_group": "Imma", "lattice_lengths_A": [5.984, 6.236, 8.66], "face": "(101)", "cells_in_the_ending": 2, "outer_planes_before_relaxing": "Zn, Zn₂ at 0.7 Å, O₈ at 1.3 Å, Zn₂Sn₄ at 2.5 Å", "on_the_relaxed_bare_face": "each element's outermost atom lies at a depth of 0.0 Å for Zn, 0.9 Å for O and 2.1 Å for Sn", "hse06_gap_eV": 2.82, "r2scan_rvv10_gap_without_spin_orbit_coupling_eV": 1.53, "spin_orbit_coupling_included": true, "bare_ionisation_energy_eV": 6.17, "bare_electron_affinity_eV": 3.35}, "film": {"formula": "Ti", "space_group": "P6_3/mmc", "lattice_lengths_A": [2.93, 2.93, 4.638], "face": "(10-11)", "cells_in_the_ending": 1, "outer_planes_before_relaxing": "Ti, Ti at 0.4 Å, Ti at 2.2 Å, Ti at 2.6 Å", "note": "The lattice lengths are the unstrained crystal's, and the bare levels the strained film's.", "bare_work_function_eV": 3.81}, "fit": "4 cells of Ti(10-11) on 2 of Zn₂SnO₄(101), with [1-210] along [1-1-1], in 65.6 Å² and 188 atoms; the film is strained by +4.8% and +1.1% in the plane and −3.1% along its normal", "values": {"electron_barrier_eV": -0.32, "hole_barrier_eV": 3.14, "work_of_separation_J_per_m2": 3.13, "shortest_distance_across_A": 1.86, "interface_dipole_eV": 0.78}, "standard_errors": {"electron_barrier_eV": 0.32, "hole_barrier_eV": 0.32, "interface_dipole_eV": 0.32}, "definitions": {"electron_barrier_eV": "The substrate's conduction edge less the Fermi level.", "hole_barrier_eV": "The Fermi level less the substrate's valence edge.", "work_of_separation_J_per_m2": "The energy to part the interface into two relaxed slabs, with the film still strained.", "shortest_distance_across_A": "The shortest distance between an atom of the substrate and one of the film.", "interface_dipole_eV": "How far joining raises the film's levels against the substrate's, from where a common vacuum level puts them.", "standard_errors": "Rough allowances for tied endings, a field in a slab, charge in r²SCAN's bands or a semimetal's gap on the k-mesh. They aren't statistical, and leave out the method's own error."}, "search": ["the learned potential PET-MAD, with D3's dispersion, relaxed 32 placings, and has a work of separation of 3.36 J/m² for this one", "Zn₂SnO₄(101) is made neutral by a partly filled outer plane, and ends, before relaxing and in 2 cells of its face, in Zn, Zn₂ at 0.7 Å, O₈ at 1.3 Å, Zn₂Sn₄ at 2.5 Å", "Ti ends, before relaxing and in one cell of its face, in Ti, Ti at 0.4 Å, Ti at 2.2 Å, Ti at 2.6 Å", "Zn₂SnO₄'s indices are on its ordered cell's axes, and its (101) is the (111) face of its parent spinel"], "other_endings": [], "bonding": "shortest distance across 1.86 Å (Ti–O, the film's atom first); contacts within 1.17 times their covalent radii and 0.7 Å of both atoms' shortest: Ti–O 12.2 per nm² at 1.86–2.37 Å, Ti–Zn 18.3 per nm² at 2.54–2.98 Å", "structure": {"cell_A": [[-2.939, 5.365, 0.0], [-9.296, -5.365, 0.0], [0.0, 0.0, 50.4]], "symbols": "Zn Zn Zn O O O O O O O O Zn Sn Sn Zn Sn Sn O O O O O O O O Zn Zn Zn Zn Zn Zn O O O O O O O O Zn Sn Sn Zn Sn Sn O O O O O O O O Zn Zn Zn Zn Zn Zn O O O O O O O O Zn Sn Sn Zn Sn Sn O O O O O O O O Zn Zn Zn Zn Zn Zn O O O O O O O O Zn Sn Sn Zn Sn Sn O O O O O O O O Zn Zn Zn Zn Zn Zn O O O O O O O O Zn Sn Sn Zn Sn Sn O O O O O O O O Zn Zn Zn Ti Ti Ti Ti Ti Ti Ti Ti Ti Ti Ti Ti Ti Ti Ti Ti Ti Ti Ti Ti Ti Ti Ti Ti Ti Ti Ti Ti Ti Ti Ti Ti Ti Ti Ti Ti Ti Ti Ti Ti Ti Ti Ti Ti Ti Ti Ti Ti", "substrate_atoms": 140, "positions_from_the_learned_potential_A": [[-8.64, -0.34, 7.19], [-8.95, -3.84, 8.02], [-5.72, 1.66, 8.0], [-1.22, 0.62, 8.24], [-8.89, -1.94, 8.1], [-7.39, 0.72, 8.07], [-5.74, 3.48, 8.19], [-10.18, 0.59, 8.08], [-4.17, 0.65, 8.21], [-2.55, 3.33, 8.28], [-5.85, -1.99, 8.34], [-7.27, -1.12, 9.53], [-8.78, 1.63, 9.36], [-10.42, -1.15, 9.38], [-4.16, 4.21, 9.17], [-2.67, 1.54, 9.28], [-4.25, -1.08, 9.28], [-8.86, -0.19, 10.42], [-2.79, -0.18, 10.49], [-10.46, -2.86, 10.53], [-7.3, 2.49, 10.51], [-7.28, -2.9, 10.54], [-11.84, -0.32, 10.54], [-4.04, 2.52, 10.5], [-5.73, -0.32, 10.56], [-8.88, -3.86, 11.16], [-5.61, 1.56, 11.13], [-5.78, -1.98, 11.82], [-2.7, 3.38, 11.78], [-8.97, -0.12, 12.51], [-2.85, -0.12, 12.51], [-10.57, -1.11, 13.11], [-8.87, 1.76, 13.11], [-4.45, -1.11, 13.11], [-2.76, 1.76, 13.11], [-7.32, -1.1, 13.12], [-4.14, 4.26, 13.12], [-8.91, -3.78, 13.13], [-5.74, 1.59, 13.13], [-7.31, 2.52, 14.27], [-5.84, -0.16, 14.27], [-7.43, -2.85, 14.27], [-10.49, -2.85, 14.27], [-11.96, -0.16, 14.27], [-4.25, 2.52, 14.27], [-5.95, -1.91, 15.42], [-2.77, 3.45, 15.42], [-10.48, 0.78, 15.43], [-4.37, 0.78, 15.43], [-7.23, 0.78, 15.43], [-8.93, -2.08, 15.43], [-1.11, 0.78, 15.43], [-5.75, 3.28, 15.43], [-8.84, -0.2, 16.04], [-2.72, -0.2, 16.04], [-5.85, 1.65, 16.73], [-9.03, -3.71, 16.73], [-6.04, -1.86, 17.43], [-2.86, 3.51, 17.43], [-7.64, -2.84, 18.04], [-5.95, 0.02, 18.04], [-4.47, 2.52, 18.04], [-12.06, 0.02, 18.04], [-7.33, 2.53, 18.04], [-10.51, -2.84, 18.04], [-8.93, -0.15, 18.05], [-2.81, -0.15, 18.05], [-4.38, 0.79, 19.2], [-5.85, 3.47, 19.2], [-7.44, 0.79, 19.2], [-10.5, 0.79, 19.2], [-9.03, -1.9, 19.2], [-1.33, 0.79, 19.2], [-5.96, 1.72, 20.34], [-9.14, -3.65, 20.34], [-7.56, -0.96, 20.35], [-4.38, 4.41, 20.35], [-4.3, -0.95, 20.35], [-8.94, 1.55, 20.35], [-10.42, -0.95, 20.35], [-2.82, 1.55, 20.35], [-5.91, -1.94, 20.96], [-2.73, 3.43, 20.96], [-2.92, -0.08, 21.66], [-9.04, -0.08, 21.66], [-6.05, 1.77, 22.35], [-9.23, -3.59, 22.35], [-7.66, 0.79, 22.96], [-3.02, -1.71, 22.96], [-1.54, 0.79, 22.96], [-9.14, -1.71, 22.96], [-4.4, 0.8, 22.97], [-10.52, 0.8, 22.97], [-6.0, -1.88, 22.97], [-2.82, 3.48, 22.97], [-4.4, 4.42, 24.12], [-2.93, 1.73, 24.12], [-4.52, -0.95, 24.12], [-7.58, -0.95, 24.12], [-9.04, 1.73, 24.12], [-10.63, -0.95, 24.12], [-3.03, -0.02, 25.27], [-9.15, -0.02, 25.27], [-7.57, 2.67, 25.27], [-10.75, -2.69, 25.27], [-4.32, 2.68, 25.28], [-6.01, -0.18, 25.28], [-7.49, -2.69, 25.28], [-12.13, -0.18, 25.28], [-5.92, 1.69, 25.75], [-9.11, -3.67, 25.84], [-2.91, 3.57, 26.53], [-6.17, -1.81, 26.54], [-3.13, 0.04, 27.25], [-9.23, 0.03, 27.25], [-4.78, -0.97, 27.77], [-2.97, 1.94, 27.8], [-10.79, -0.95, 27.95], [-6.19, -3.49, 28.03], [-4.38, 4.45, 27.83], [-7.61, -0.96, 28.03], [-6.04, 1.67, 27.78], [-9.13, -3.58, 27.95], [-1.45, 2.65, 28.98], [-0.0, -0.0, 29.02], [-4.54, 2.65, 28.9], [-7.49, 2.69, 28.77], [-6.07, 0.0, 29.0], [-7.69, -2.7, 29.18], [-3.07, 3.58, 30.14], [-6.22, -1.78, 30.43], [-4.52, 0.88, 29.91], [-7.84, -4.47, 30.33], [-1.37, 0.96, 30.16], [-6.09, 3.37, 29.91], [-7.38, 0.77, 30.48], [-9.19, -1.92, 30.36], [-4.17, 0.8, 31.77], [-9.12, -0.03, 30.88], [-2.93, -1.47, 31.7], [-4.75, -1.04, 43.21], [-7.59, -0.9, 42.76], [-8.41, -3.18, 41.23], [-5.85, -1.66, 40.75], [-8.03, -1.18, 39.05], [-5.51, 0.31, 38.61], [-6.23, -1.89, 36.89], [-9.04, -1.7, 36.41], [-6.39, 0.01, 34.94], [-7.37, -2.47, 34.08], [-9.53, -2.18, 32.3], [-6.76, -0.5, 32.08], [-11.6, 0.3, 43.21], [-2.2, 0.44, 42.76], [-5.97, 3.52, 41.23], [-3.41, 5.05, 40.75], [-2.65, 0.16, 39.05], [-9.43, -3.71, 38.61], [-3.79, 4.82, 36.89], [-3.75, -0.33, 36.42], [-9.75, -3.88, 34.7], [-1.74, -1.0, 34.29], [-4.48, -0.9, 33.64], [-1.54, 0.84, 32.01], [-6.22, 1.64, 43.21], [-9.06, 1.78, 42.76], [-9.88, -0.5, 41.23], [-7.32, 1.02, 40.75], [-9.5, 1.5, 39.05], [-6.98, 3.0, 38.61], [-7.7, 0.79, 36.89], [-10.5, 0.98, 36.36], [-7.75, 2.33, 34.89], [-8.95, 0.07, 33.9], [-8.2, -4.64, 32.38], [-5.3, -3.02, 31.94], [-10.13, -2.39, 43.21], [-3.67, 3.12, 42.76], [-4.5, 0.84, 41.23], [-1.94, 2.36, 40.75], [-4.12, 2.84, 39.05], [-10.9, -1.03, 38.61], [-2.32, 2.13, 36.89], [-5.24, 2.37, 36.32], [-11.24, -1.27, 34.69], [-3.22, 1.62, 34.32], [-5.69, 1.98, 33.42], [-3.06, 3.49, 32.09]], "relaxed_positions_A": [[-8.64, -0.34, 7.19], [-8.95, -3.84, 8.02], [-5.72, 1.66, 8.0], [-1.22, 0.62, 8.24], [-8.89, -1.94, 8.1], [-7.39, 0.72, 8.07], [-5.74, 3.48, 8.19], [-10.18, 0.59, 8.08], [-4.17, 0.65, 8.21], [-2.55, 3.33, 8.28], [-5.85, -1.99, 8.34], [-7.27, -1.12, 9.53], [-8.78, 1.63, 9.36], [-10.42, -1.15, 9.38], [-4.16, 4.21, 9.17], [-2.67, 1.54, 9.28], [-4.25, -1.08, 9.28], [-8.86, -0.19, 10.42], [-2.79, -0.18, 10.49], [-10.46, -2.86, 10.53], [-7.3, 2.49, 10.51], [-7.28, -2.9, 10.54], [-11.84, -0.32, 10.54], [-4.04, 2.52, 10.5], [-5.73, -0.32, 10.56], [-8.88, -3.86, 11.16], [-5.61, 1.56, 11.13], [-5.78, -1.98, 11.82], [-2.7, 3.38, 11.78], [-8.97, -0.12, 12.51], [-2.85, -0.12, 12.51], [-10.57, -1.11, 13.11], [-8.87, 1.76, 13.11], [-4.45, -1.11, 13.11], [-2.76, 1.76, 13.11], [-7.32, -1.1, 13.12], [-4.14, 4.26, 13.12], [-8.91, -3.78, 13.13], [-5.74, 1.59, 13.13], [-7.31, 2.52, 14.27], [-5.84, -0.16, 14.27], [-7.43, -2.85, 14.27], [-10.49, -2.85, 14.27], [-11.96, -0.16, 14.27], [-4.25, 2.52, 14.27], [-5.95, -1.91, 15.42], [-2.77, 3.45, 15.42], [-10.48, 0.78, 15.43], [-4.37, 0.78, 15.43], [-7.23, 0.78, 15.43], [-8.93, -2.08, 15.43], [-1.11, 0.78, 15.43], [-5.75, 3.28, 15.43], [-8.84, -0.2, 16.04], [-2.72, -0.2, 16.04], [-5.85, 1.65, 16.73], [-9.03, -3.71, 16.73], [-6.04, -1.86, 17.43], [-2.86, 3.51, 17.43], [-7.64, -2.84, 18.04], [-5.95, 0.02, 18.04], [-4.47, 2.52, 18.04], [-12.06, 0.02, 18.04], [-7.33, 2.53, 18.04], [-10.51, -2.84, 18.04], [-8.93, -0.15, 18.05], [-2.81, -0.15, 18.05], [-4.38, 0.79, 19.2], [-5.85, 3.47, 19.2], [-7.44, 0.79, 19.2], [-10.5, 0.79, 19.2], [-9.03, -1.9, 19.2], [-1.33, 0.79, 19.2], [-5.96, 1.72, 20.34], [-9.14, -3.65, 20.34], [-7.56, -0.96, 20.35], [-4.38, 4.41, 20.35], [-4.3, -0.95, 20.35], [-8.94, 1.55, 20.35], [-10.42, -0.95, 20.35], [-2.82, 1.55, 20.35], [-5.91, -1.94, 20.96], [-2.73, 3.43, 20.96], [-2.92, -0.08, 21.66], [-9.04, -0.08, 21.66], [-6.05, 1.77, 22.35], [-9.23, -3.59, 22.35], [-7.66, 0.79, 22.96], [-3.02, -1.71, 22.96], [-1.54, 0.79, 22.96], [-9.14, -1.71, 22.96], [-4.4, 0.8, 22.97], [-10.52, 0.8, 22.97], [-6.0, -1.88, 22.97], [-2.82, 3.48, 22.97], [-4.4, 4.42, 24.12], [-2.93, 1.73, 24.12], [-4.52, -0.95, 24.12], [-7.58, -0.95, 24.12], [-9.04, 1.73, 24.12], [-10.63, -0.95, 24.12], [-3.03, -0.02, 25.27], [-9.15, -0.02, 25.27], [-7.57, 2.67, 25.27], [-10.75, -2.69, 25.27], [-4.32, 2.68, 25.28], [-6.01, -0.18, 25.28], [-7.49, -2.69, 25.28], [-12.13, -0.18, 25.28], [-5.92, 1.69, 25.79], [-9.11, -3.67, 25.88], [-2.91, 3.57, 26.54], [-6.18, -1.81, 26.56], [-3.11, 0.03, 27.28], [-9.21, 0.03, 27.27], [-4.78, -0.96, 27.77], [-2.97, 1.94, 27.79], [-10.79, -0.95, 27.95], [-6.2, -3.48, 28.02], [-4.36, 4.44, 27.83], [-7.6, -0.97, 28.02], [-6.04, 1.67, 27.79], [-9.12, -3.59, 27.95], [-1.45, 2.64, 28.99], [0.01, -0.01, 29.03], [-4.53, 2.65, 28.89], [-7.5, 2.69, 28.79], [-6.07, -0.01, 29.03], [-7.69, -2.7, 29.19], [-3.06, 3.57, 30.13], [-6.2, -1.77, 30.38], [-4.51, 0.89, 29.9], [-7.83, -4.47, 30.33], [-1.4, 0.94, 30.12], [-6.08, 3.38, 29.89], [-7.38, 0.77, 30.48], [-9.2, -1.94, 30.39], [-4.15, 0.83, 31.76], [-9.13, -0.04, 30.95], [-2.91, -1.45, 31.67], [-4.79, -1.04, 43.24], [-7.63, -0.9, 42.79], [-8.45, -3.18, 41.26], [-5.9, -1.66, 40.78], [-8.07, -1.18, 39.08], [-5.56, 0.31, 38.64], [-6.27, -1.89, 36.92], [-9.08, -1.72, 36.43], [-6.38, 0.02, 34.93], [-7.34, -2.47, 34.11], [-9.5, -2.22, 32.36], [-6.75, -0.51, 32.11], [-11.64, 0.3, 43.24], [-2.25, 0.44, 42.79], [-6.01, 3.52, 41.26], [-3.45, 5.05, 40.78], [-2.69, 0.16, 39.08], [-9.47, -3.71, 38.64], [-3.83, 4.82, 36.92], [-3.74, -0.32, 36.41], [-9.78, -3.86, 34.7], [-1.75, -0.99, 34.31], [-4.47, -0.9, 33.62], [-1.5, 0.83, 31.97], [-6.26, 1.64, 43.24], [-9.1, 1.78, 42.79], [-9.92, -0.5, 41.26], [-7.36, 1.02, 40.78], [-9.54, 1.5, 39.08], [-7.03, 3.0, 38.64], [-7.74, 0.79, 36.92], [-10.55, 0.96, 36.39], [-7.75, 2.33, 34.91], [-8.96, 0.06, 33.93], [-8.22, -4.58, 32.44], [-5.31, -3.0, 31.99], [-10.17, -2.39, 43.24], [-3.72, 3.12, 42.79], [-4.54, 0.84, 41.26], [-1.98, 2.36, 40.78], [-4.16, 2.84, 39.08], [-10.94, -1.03, 38.64], [-2.36, 2.13, 36.92], [-5.22, 2.38, 36.34], [-11.28, -1.25, 34.75], [-3.24, 1.64, 34.33], [-5.71, 2.01, 33.39], [-3.01, 3.54, 32.09]], "largest_force_eV_per_A": 0.049}, "notes_on_the_results": {"warnings": ["Zn₂SnO₄'s bare levels, and so the dipole, are those of its partly filled plane, and may be far from a real surface's. So may the line-up, where the crystals hardly bond.", "The Fermi level has reached r²SCAN's own conduction band, whose carriers hold it back, so the barriers are less sure. The edges are read just behind the relaxed atoms.", "A negative barrier's size isn't reliable, since the edges were corrected after the charge had settled, and the k-mesh misses the band's extremum. It means that there is little or no barrier, and that the other is about the gap.", "The joined cell has rearranged, moving an atom of Zn in Zn₂SnO₄ by 2.1 Å, and another search could end elsewhere.", "The crystals have begun to react or mix, and the values include that. These atoms have lost at least half of their shortest bonds to their own crystal, and are bonded to the other: 2 Zn of Zn₂SnO₄ (from O to Ti)."]}, "run_times": ["structure search with the learned potential PET-MAD and D3 (188 atoms): 744 s on 16 vCPUs (AMD EPYC).", "r²SCAN+rVV10 potentials and edges of a bulk crystal in our DFT code (14 atoms): 10 s on 16 vCPUs (AMD EPYC).", "HSE06 band edges of a bulk crystal in our DFT code (14 atoms): 15 s on 16 vCPUs (AMD EPYC).", "r²SCAN+rVV10 relaxation of a slab in our DFT code, 3 runs (48 to 188 atoms): 122 to 1,038 s each on 16 vCPUs (AMD EPYC).", "r²SCAN+rVV10 single point of a slab in our DFT code (188 atoms): 503 s on 60 vCPUs (Intel Xeon).", "r²SCAN+rVV10 single point of a slab in our DFT code, 2 runs (48 to 140 atoms): 78 to 286 s each on 16 vCPUs (AMD EPYC)."]}